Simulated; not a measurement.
{"formula": "Sr2YAsO6", "space_group": "Fm-3m", "property": "infrared spectrum", "method": {"name": "r²SCAN, from the harmonic vibrations at Γ and the Born charges", "program": "dft", "known_error": "In our tests of r²SCAN on 200 measured infrared and Raman lines of 41 crystals, half of the frequencies were within 1.6% and nine in ten within 7%, soft ones worst, but no intensity was compared with a measurement."}, "notes": ["By symmetry, the optical modes are A1g + Eg + 2T2g, seen in Raman spectra alone; 4T1u, seen in infrared spectra alone; and T1g + T2u, seen in neither.", "Only a few kinds of bond are examined in naming a mode's motion, so it may also stretch others.", "The lines are at their harmonic, transverse frequencies, and a negative one is imaginary. Stability away from Γ wasn't calculated. Intensities are areas, averaged over directions and for a mole of the formula as it's written. A relative one has the largest as 100, and is null where symmetry forbids the line. Only the main shares of the kinetic energy are given.", "The remaining notes are on the crystal's structure and ground state.", "The gap in r²SCAN is typically 20 to 30% too narrow, by our tests."], "caution": "Some of these results are doubtful; see the notes after them.", "structure": {"cell": {"a": 8.038}, "sites": [["Sr", "8c", 0.25, 0.25, 0.25], ["Y", "4a", 0, 0, 0], ["As", "4b", 0.5, 0.5, 0.5], ["O", "24e", 0.2719, 0, 0]], "relaxed_in": "r²SCAN", "starting_structure": "a guess, made by putting other elements into a known structure and scaling its cell"}, "values": {"infrared_active_lines": 4, "strongest_line_cm-1": null, "as_calculated_for_the_unstable_structure": {"strongest_line_cm-1": 657, "its_intensity_km_per_mol": 2653, "total_intensity_km_per_mol": 8767, "highest_polar_longitudinal_frequency_cm-1": 768, "lines": [{"frequency_cm-1": -115, "symmetry": "T1g", "relative_intensity": null, "raman_active": false, "kinetic_energy": "O 100%", "motion": "turns AsO₆ groups"}, {"frequency_cm-1": 109, "symmetry": "T1u", "relative_intensity": 53, "raman_active": false, "kinetic_energy": "Sr 57%, O 26%"}, {"frequency_cm-1": 115, "symmetry": "T2g", "relative_intensity": null, "raman_active": true, "kinetic_energy": "Sr 99%"}, {"frequency_cm-1": 255, "symmetry": "T1u", "relative_intensity": 80, "raman_active": false, "kinetic_energy": "Y 68%, O 29%"}, {"frequency_cm-1": 277, "symmetry": "T2u", "relative_intensity": null, "raman_active": false, "kinetic_energy": "O 100%", "motion": "bends AsO₆ groups"}, {"frequency_cm-1": 405, "symmetry": "T1u", "relative_intensity": 98, "raman_active": false, "kinetic_energy": "As 68%, O 27%", "motion": "bends AsO₆ groups"}, {"frequency_cm-1": 448, "symmetry": "T2g", "relative_intensity": null, "raman_active": true, "kinetic_energy": "O 99%", "motion": "bends AsO₆ groups"}, {"frequency_cm-1": 585, "symmetry": "Eg", "relative_intensity": null, "raman_active": true, "kinetic_energy": "O 100%", "motion": "stretches As–O antisymmetrically"}, {"frequency_cm-1": 657, "symmetry": "T1u", "relative_intensity": 100, "raman_active": false, "kinetic_energy": "O 96%", "motion": "stretches As–O antisymmetrically"}, {"frequency_cm-1": 815, "symmetry": "A1g", "relative_intensity": null, "raman_active": true, "kinetic_energy": "O 100%", "motion": "stretches As–O symmetrically"}]}}, "ground_state": {"method": "r²SCAN", "program": "dft", "energy_above_hull_meV_per_atom": 67, "magnetic_order": "none"}, "notes_on_the_results": {"notes": ["The second strongest line, at 405 cm⁻¹, is 98% as strong as the strongest, so a small error could make them change places. No line or strength counts as a value, since the structure is unstable.", "The Born charges, as means over directions and each element's atoms, are 2.54 for Sr, 4.13 for Y, 5.04 for As and −2.37 for O. A line's dipole needn't follow from the mean Born charges, since their principal values run from −3.42 to −1.85 for O. A flat surface's strongest phonon polariton, at which the permittivity is −1, lies at 739 cm⁻¹.", "An imaginary frequency means that in r²SCAN the crystal would distort along that vibration. Moving the atoms along the vibration at 115i cm⁻¹ would lower the space group to I4/m, R-3 or C2/m, or further, depending on how its components are combined."]}, "run_times": {"this_property": ["r²SCAN DFPT Γ-point phonons, permittivity and Born charges with their ground state (10 atoms, 4×4×4 k-mesh, further k-points of its own for the field's response): 59 s on 4 vCPUs (Intel Xeon)."]}}